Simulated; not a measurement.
{"property": "segregation of a dopant, solute or vacancy to a planar fault", "host": "ZnS", "host_structure": "zinc-blende", "fault": "intrinsic stacking fault on (1 1 1)", "guest": "Ga on a site of Zn, at a charge of +1", "series": ["Guests on sites of Zn at the intrinsic stacking fault on (1 1 1) in zinc-blende ZnS"], "definition": "A segregation energy is that of the cell with the guest at a site, less that with it at the reference, 12.1 Å from the fault's middle. A negative one means that the fault binds the guest. The cell has a uniform background of opposite charge, and no free carriers. The record is for this charge alone, which needn't be the stable one. The fault is polar: in r²SCAN an electron's potential energy steps by +0.022 eV across it, as the height rises towards the cation face. So a positive guest lies 0.022 eV higher anywhere below the fault, until free carriers screen the step. Its energies are shifted to count from the crystal on the other side, with the repeated cell's own field taken out. Every method takes r²SCAN's step, so they agree more than they otherwise would.", "method": "r²SCAN, with plane waves and PAW, in a fixed periodic cell of 192 sites, in which the faults lie 25 Å apart and the guest 13.2 Å from its images. The learned potential PET-MAD, which knows no charge, relaxed 24 starts, with the guest or its neighbours pushed off each site. r²SCAN relaxed every atom, from each ideal site, shaken and without symmetry. The plane waves faded out smoothly about a cutoff of 360 eV, with Gaussian smearing of 0.01 eV, and energies are taken to zero width. The k-mesh was 2×2×1, shifted off Γ. The DFT code's search for lower electronic states ran on each final structure, and included magnetic ones. HSE06 and PBEsol repeated the main sites as single points on r²SCAN's structures, at 300 and 300 eV. The structures were scaled by 0.994 for PBEsol, which brings the pure host to that functional's own volume. There is no spin–orbit coupling, and no vibration or temperature. Neighbours are listed out to 2.85 Å, or to 1.22 times the nearest one's distance if that is more.", "known_errors": "No segregation energy has been checked against a measurement. Wider or longer cells moved ten guests' energies by 0.003 eV (3%) on average, and at most by 0.019. A search with about three times the starts, and harder shakes, changed one of 32 cases drawn at random by over 0.01 eV: an interstitial H, by 0.08. None of those guests had a lone pair.", "segregation_energy_on_the_site_nearest_the_fault's_middle_eV": {"r2SCAN": 0.007, "HSE06": 0.009, "PBEsol": 0.006}, "agreement": "Every method is within 0.01 of zero.", "lowest_site_near_the_fault": {"height_ang": 3.51, "segregation_energy_eV": {"r2SCAN": -0.005, "HSE06": -0.007, "PBEsol": -0.004}}, "sites": [{"height_ang": 0.39, "segregation_energy_eV": {"r2SCAN": 0.007, "HSE06": 0.009, "PBEsol": 0.006}, "r2SCAN": {"without_the_guest": {"stacking": "hexagonal", "neighbours_ang": "4 S at 2.337", "bader_charge_e": 0.98}, "neighbours_ang": "4 S at 2.300", "move_off_the_site_ang": 0.0, "bader_charge_e": 1.35, "gap_on_a_mesh_that_misses_the_band_edges_eV": 3.04}}, {"height_ang": -2.73, "segregation_energy_eV": {"r2SCAN": 0.022, "HSE06": 0.026, "PBEsol": 0.021}, "r2SCAN": {"without_the_guest": {"stacking": "hexagonal", "neighbours_ang": "4 S at 2.337", "bader_charge_e": 0.97}, "neighbours_ang": "4 S at 2.301", "move_off_the_site_ang": 0.0, "bader_charge_e": 1.34, "gap_on_a_mesh_that_misses_the_band_edges_eV": 3.02}}, {"height_ang": 3.51, "segregation_energy_eV": {"r2SCAN": -0.005, "HSE06": -0.007, "PBEsol": -0.004}, "r2SCAN": {"without_the_guest": {"stacking": "cubic", "neighbours_ang": "4 S at 2.334", "bader_charge_e": 0.97}, "neighbours_ang": "4 S at 2.299", "move_off_the_site_ang": 0.0, "bader_charge_e": 1.34, "gap_on_a_mesh_that_misses_the_band_edges_eV": 3.04}}, {"height_ang": -5.85, "segregation_energy_eV": {"r2SCAN": 0.022}, "r2SCAN": {"without_the_guest": {"stacking": "cubic", "neighbours_ang": "4 S at 2.334", "bader_charge_e": 0.97}, "neighbours_ang": "4 S at 2.299", "move_off_the_site_ang": 0.0, "bader_charge_e": 1.34, "gap_on_a_mesh_that_misses_the_band_edges_eV": 3.0}}, {"height_ang": 9.73, "segregation_energy_eV": {"r2SCAN": 0.0}, "r2SCAN": {"without_the_guest": {"stacking": "cubic", "neighbours_ang": "4 S at 2.334", "bader_charge_e": 0.97}, "neighbours_ang": "4 S at 2.299", "move_off_the_site_ang": 0.0, "bader_charge_e": 1.34, "gap_on_a_mesh_that_misses_the_band_edges_eV": 3.0}}, {"height_ang": -12.07, "role": "the reference", "stands_at_eV": 0.022, "r2SCAN": {"without_the_guest": {"stacking": "cubic", "neighbours_ang": "4 S at 2.334", "bader_charge_e": 0.97}, "neighbours_ang": "4 S at 2.300", "move_off_the_site_ang": 0.0, "bader_charge_e": 1.34, "gap_on_a_mesh_that_misses_the_band_edges_eV": 2.99}}], "clean_fault_r2SCAN": {"energy_mJ_per_m2": 12.4, "expansion_along_the_normal_ang": 0.019, "volume_for_each_site_ang3": 19.59}, "perfect_crystal_r2SCAN": {"space_group": "F-43m (216)", "unstrained_cell_to_which_the_indices_refer": {"a_ang": 5.39, "b_ang": 5.39, "c_ang": 5.39, "alpha": 90.0, "beta": 90.0, "gamma": 90.0}, "bulk_modulus_at_fixed_shape_and_sites_GPa": 79, "unstrained_gap_eV": 2.71}, "structures_r2SCAN": {"about": "The atoms are those nearest the guest, in Å from it, with z along the fault's normal.", "cell_ang": [[11.435, -6.602, 0.0], [0.0, 13.203, 0.0], [0.0, 0.0, 24.915]], "at_a_height_of_0.39_ang": ["Ga 0.000 0.000 0.000", "S -1.876 -1.084 -0.771", "S 0.000 2.167 -0.770", "S 1.877 -1.084 -0.770", "S 0.001 0.000 2.302", "Zn 1.895 -3.341 0.024", "Zn -3.841 0.029 0.023", "Zn -1.946 3.312 0.023", "Zn 1.947 3.312 0.023", "Zn 3.842 0.029 0.024", "Zn -1.895 -3.342 0.023", "Zn -1.943 -1.122 3.128", "Zn 0.000 2.244 3.129", "Zn 1.944 -1.122 3.129", "Zn 0.000 2.196 -3.169", "Zn -1.902 -1.099 -3.170", "Zn 1.902 -1.098 -3.169", "S 0.000 0.000 -3.915"], "at_the_reference": ["Ga 0.000 0.000 0.000", "S -0.001 0.000 2.298", "S 1.877 1.084 -0.769", "S 0.000 -2.168 -0.769", "S -1.878 1.084 -0.769", "Zn 3.841 -0.029 0.018", "Zn 1.945 -3.312 0.019", "Zn -3.841 -0.029 0.018", "Zn -1.896 3.341 0.018", "Zn 1.895 3.342 0.018", "Zn -1.946 -3.312 0.019", "Zn 1.944 -1.122 3.122", "Zn -1.945 -1.123 3.122", "Zn 0.000 2.246 3.122", "Zn 0.000 -2.189 -3.164", "Zn 1.896 1.095 -3.164", "Zn -1.897 1.095 -3.165"]}, "run_times": ["r²SCAN relaxation of the perfect crystal, in the DFT code (2 atoms): 7 s on 8 vCPUs (AMD EPYC).", "r²SCAN relaxation of a fault, with single points of it and of the perfect crystal, in the DFT code, 2 runs (16 to 28 atoms): 29 to 82 s each on 16 vCPUs (AMD EPYC).", "a search of a guest's sites and forms on the learned potential PET-MAD (192 atoms): 74 s on 16 vCPUs (Intel Xeon).", "r²SCAN runs of the wide cell without a guest, in the DFT code, 2 runs (192 atoms): 35 to 81 s each on 16 vCPUs (AMD EPYC, Intel Xeon Platinum 8488C).", "r²SCAN relaxation and single point of a guest at one site, in the DFT code, 6 runs (192 atoms): 360 to 492 s each on 16 vCPUs (AMD EPYC 9755, Intel Xeon 6975P-C, Intel Xeon Platinum 8488C).", "HSE06 single points on r²SCAN's structures, in the DFT code (192 atoms): 58 s on one H100.", "PBEsol search for the perfect crystal's volume, in the DFT code (2 atoms): 4 s on 8 vCPUs (AMD EPYC).", "PBEsol single points on r²SCAN's structures, in the DFT code, 4 runs (192 atoms): 190 to 244 s each on 16 vCPUs (AMD EPYC 9755, Intel Xeon 6975P-C, Intel Xeon Platinum 8375C)."]}